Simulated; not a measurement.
{"film": "amorphous In–Ga–Zn oxide (In:Ga:Zn = 1:4:1)", "defect": "two H in an oxygen vacancy", "series": "Pairs of H in oxygen vacancies in amorphous In–Ga–Zn oxide (In:Ga:Zn = 1:4:1), from site to site", "method": "Plane-wave PAW DFT in our DFT code, at the one k-point (¼, ¼, ¼) and at the film's own fixed lattice. r²SCAN found the structures, with the middle of a smooth cutoff at 330 eV in the searches and then at 540 eV. HSE06, DD-PBE0 and HISS are single points at those structures, at 510 eV. DD-PBE0 has 1/ε∞ = 0.294 of exact exchange, by the film's calculated ε∞, and HISS is a double range-separated hybrid. An even number of electrons was relaxed without spin, and then tested for a lower magnetic state in r²SCAN, but in the hybrids only at saddles with a narrow gap. \"HSE06, relaxed\" is no single point, but has each structure converged again in HSE06. At each charge DFT relaxed starting structures about the site, and for a full shell that stayed there a learned potential proposed more. The lowest form at the site was taken, which needn't be the lowest in the cell. Where hops were searched, it then settled, step by step, into any lower minimum that it reaches with its electrons kept, either over less than 0.2 eV or, if that minimum is no hop away, by a way no higher than its lowest hop. Values are for the settled form unless they say otherwise. At charge 0 only forms with both H on metals were searched, and others may lie lower. At +2, which was searched less widely, the pair is H₂, or one H on metal with a hydroxyl near it. A hop moves an O or H by over 1.5 Å to another site, or changes what an H is bonded to. It keeps any trapped electrons at every minimum and saddle on its way, and in r²SCAN has a barrier back of at least 0.15 eV. Its barrier is r²SCAN's highest saddle over the start, with no zero-point energy or correction for images. Where it has several, those within 0.1 eV of that one were tested too, and some lower ones, as where its prefactor is large. Its rate adds the waiting time over any of them that lengthens the wait by a quarter or more in some method. An untested one may still be the slowest. A rate is along that one way, and counts no time in any minimum but the start. A hop's end may fall further. A single hop may be undone, so these aren't the activation energies of diffusion. Climbing-image nudged elastic bands (NEBs) ran towards the likeliest neighbouring minima. A saddle was sought at each hump, and any that converged was relaxed down both sides, until saddles, or NEBs with no hump, joined the two ends, or a few rounds had run. The lowest hops found are given, with each sort of end in turn. Rates are from harmonic transition-state theory with quantum modes and no thermal expansion, times Skodje and Truhlar's tunnelling factor for a parabolic barrier. A prefactor is one saddle's rate divided by exp(−barrier/kT), so it includes the zero-point energy, which the barrier leaves out. Every method's rate has r²SCAN's prefactor, in which any other mode within 15 cm⁻¹ of zero counts as 15. The modes are the whole cell's, at the lower cutoff. Structures and charges are r²SCAN's. In, Ga and Zn count as bonded to O within 2.65, 2.35 and 2.5 Å, and to H within 2.45, 2.2 and 2.25. A bond to O is broken or made if it passes that by 0.15 Å on both sides. Coordinates are in Å from the O, the vacant site, the H or the middle of two H.", "film's_making": "The film is modelled by 8 cubic, periodic and stoichiometric cells of 174 atoms, with no surface and no hydrogen of their own. A learned potential cooled each from a melt, at 10 K/ps from 1,900 to 700 K, at no pressure. r²SCAN relaxed the cells to zero pressure, though a cube keeps a shear stress of about 1 GPa, and aged them: it put a vacancy (neutral, and +2) or a proton at each O, or a hydride beside each metal atom, relaxed, undid that and relaxed again, and kept any form that was over 0.04 eV lower with no O–O or metal–metal bond. A wider search can still find lower ones. A sputtered or ALD film isn't made so, and its structure may differ.", "known_errors": "At 34 sites r²SCAN's search was repeated with twice the effort and another seed. Of their 50 lowest barriers, 37 stayed within 0.05 eV. The rest moved by a median of 24%, and three several-fold, mostly as the defect began in another form. At the full cutoff and with opposite finite differences, 12 hops' r²SCAN prefactors moved by 0.08 of a decade (root mean square; 20%), but the harmonic approximation itself wasn't tested. Converged again in cells eight times as large, in r²SCAN at the lower cutoff, 61 barriers moved by 0.10 eV (root mean square; 12% of their mean), and most where the defect rearranges the film widely. Nine more had saddles whose filled level lay over r²SCAN's conduction edge or within 0.3 eV of it, and at least four of those ionised. Even with their electrons kept at the defect, the nine fell by 25% on average (17% in HSE06 at those structures), and two by over 75%. At the same structures, 31 r²SCAN barriers differed in VASP by 0.05 eV (root mean square; 6%). Against the RPA at the same structures, 36 barriers of defects with H were on average 12% lower in r²SCAN, and 7 to 8% in HSE06 and DD-PBE0, while HISS's scattered by 12%. For 24 of bare vacancies, the root mean square difference was 5% in HSE06 and DD-PBE0, 10% in r²SCAN and 14% in HISS.", "lab_check": "We found no measured barrier or rate that is known to be this defect's, so these values are unchecked. Models of films' anneals and transistors' drift that were built on like calculations have missed their tests against measurements.", "cell": {"atoms": "In12 Ga48 Zn12 O102", "side_Å": 12.82, "film's_density_g/cm³": 5.53}, "site": "cell 2, site 164 (Ga3), an O that was chosen at random, apart from its cell's others", "charges": [{"charge": "0", "start": {"vacant_O_site_in_the_perfect_film": {"its_metals_(and_how_many_O_each_has)": "Ga at 1.83 Å (4 O), Ga at 1.92 Å (4 O), Ga at 2.15 Å (5 O)", "Bader_charge_e": -1.33, "electron's_potential_energy_over_the_mean_at_O_eV": -0.16}, "hydrogen_is": "two H on metals", "hydrogen": [{"nearest_O_Å": 2.303, "its_metals": "Ga at 1.57 Å (3 O), Zn at 1.77 Å (4 O)", "other_H_Å": 2.032, "Bader_charge_e": -0.41}, {"nearest_O_Å": 2.471, "its_metals": "Ga at 1.60 Å (3 O), Ga at 1.98 Å (3 O)", "other_H_Å": 2.032, "Bader_charge_e": -0.49}]}, "search": "31 relaxations at neighbouring places, 20 NEBs and 28 saddles", "ionising": "It can give electrons to the conduction band, as it becomes one H on metal and a hydroxyl. In r²SCAN the lowest such way found has its top 1.50 eV over the start. That is only an upper bound, and has no rate, since the band lies well over its true edge at this k-point.", "hops": [{"hop": "from two H on metals to one H on metal and a hydroxyl", "saddles_on_the_way": 3, "H_moves_Å": [2.42, 1.17], "film's_change": {"furthest_move": "O by 1.00 Å", "move_over_0.5_Å": "1 O and 2 Ga", "bonds_broken": "1 Ga–O", "bonds_made": "3 Ga–O"}, "saddle": {"its_unstable_mode_moves_most": "H", "hydrogen": [{"nearest_O_Å": 1.351, "next_O_Å": 2.68, "between_those_O_Å": 3.58, "nearest_O's_metals": "Ga at 1.81 Å (4 O), In at 2.12 Å (5 O), Zn at 2.42 Å (4 O)", "its_metals": "Ga at 1.76 Å (2 O), Zn at 1.80 Å (4 O)", "other_H_Å": 2.918, "Bader_charge_e": -0.01}, {"nearest_O_Å": 2.636, "its_metals": "Ga at 1.67 Å (2 O), Ga at 1.99 Å (5 O)", "other_H_Å": 2.918, "Bader_charge_e": -0.49}], "atoms_within_3.5_Å_of_the_moving_H_xyz": "H 0.00 0.00 0.00; O -0.80 1.01 -0.39; Ga 0.62 -1.38 0.89; Zn 1.58 0.64 -0.56; Ga -1.59 1.67 1.10; O -1.01 -2.29 0.95; H 1.19 -1.10 2.43; O 1.48 0.56 -2.51; O 0.56 -2.00 -2.47; O 1.60 -2.80 0.12; O 3.23 -0.41 -0.06; In -2.07 1.49 -2.03; O 2.02 2.59 -0.09; O -2.33 0.65 2.40", "imaginary_wavenumber_cm⁻¹": 1009}, "end": {"hydrogen_is": "one H on metal and a hydroxyl", "hydrogen": [{"nearest_O_Å": 0.973, "next_O_Å": 2.33, "between_those_O_Å": 3.23, "nearest_O's_metals": "Ga at 1.86 Å (4 O), In at 2.18 Å (5 O)", "other_H_Å": 3.85, "Bader_charge_e": 0.6}, {"nearest_O_Å": 2.588, "its_metals": "Ga at 1.74 Å (2 O), Ga at 1.81 Å (5 O)", "other_H_Å": 3.85, "Bader_charge_e": -0.5}], "trapped_electrons": {"of_the_highest_filled_level": "Ga with 2 O has 24% (and gains 0.89 e), Zn with 3 O has 19% (and gains 0.36 e)", "closest_of_those_metals": "Ga–Zn at 2.42 Å, against 3.54 in the perfect film"}}, "end_over_the_start_eV": {"r²SCAN": 0.17, "HSE06": 0.17, "DD-PBE0": 0.23, "HISS": 0.49, "HSE06, relaxed": 0.17}, "barrier_eV": {"r²SCAN": 0.66, "HSE06": 0.7, "DD-PBE0": 0.76, "HISS": 0.99, "HSE06, relaxed": 0.71}, "barrier's_range_across_methods": {"eV": 0.34, "percent_of_their_mean": 44}, "zero-point_change_eV": -0.14, "rates": {"100 °C": {"prefactor_THz": 430.0, "log10_of_the_rate_per_second": {"r²SCAN": 5.8, "HSE06": 5.1, "DD-PBE0": 4.4, "HISS": 1.2, "HSE06, relaxed": 5.1}, "range_in_decades": 4.5, "H's_rate_over_D's": 3.6}, "250 °C": {"prefactor_THz": 120.0, "log10_of_the_rate_per_second": {"r²SCAN": 7.8, "HSE06": 7.3, "DD-PBE0": 6.8, "HISS": 4.5, "HSE06, relaxed": 7.3}, "range_in_decades": 3.2, "H's_rate_over_D's": 2.3}, "400 °C": {"prefactor_THz": 70.0, "log10_of_the_rate_per_second": {"r²SCAN": 8.9, "HSE06": 8.6, "DD-PBE0": 8.1, "HISS": 6.4, "HSE06, relaxed": 8.5}, "range_in_decades": 2.5, "H's_rate_over_D's": 1.9}}}, {"hop": "H moves among the metals", "saddles_on_the_way": 2, "H_moves_Å": [0.94, 3.64], "film's_change": {"furthest_move": "Ga by 1.04 Å", "move_over_0.5_Å": "1 Ga and 1 O", "bonds_broken": "1 In–O", "bonds_made": "1 In–O and 1 Ga–O"}, "saddle": {"its_unstable_mode_moves_most": "H", "hydrogen": [{"nearest_O_Å": 2.838, "its_metals": "Ga at 1.57 Å (3 O)", "other_H_Å": 2.829, "Bader_charge_e": -0.42}, {"nearest_O_Å": 2.271, "its_metals": "In at 1.85 Å (4 O), Ga at 1.87 Å (3 O)", "other_H_Å": 2.829, "Bader_charge_e": -0.48}], "atoms_within_3.5_Å_of_the_moving_H_xyz": "H 0.00 0.00 0.00; In 0.73 -1.35 1.04; Ga 1.05 0.94 -1.22; Ga -1.96 0.76 -0.77; O -1.50 1.40 0.98; O -0.61 0.76 -2.06; O 2.30 -0.29 0.05; Zn -0.56 -1.27 -2.13; O 0.04 -2.55 -0.56; O -2.27 -1.11 -1.10; O 0.02 -0.51 2.77; H 1.40 2.37 -0.66; In -2.01 0.00 2.49; O 2.21 0.19 -2.50", "imaginary_wavenumber_cm⁻¹": 82}, "end": {"hydrogen_is": "two H on metals", "hydrogen": [{"nearest_O_Å": 2.846, "its_metals": "Ga at 1.56 Å (3 O)", "other_H_Å": 4.37, "Bader_charge_e": -0.4}, {"nearest_O_Å": 2.238, "its_metals": "In at 1.85 Å (4 O), Ga at 1.87 Å (4 O), In at 2.25 Å (6 O)", "other_H_Å": 4.37, "Bader_charge_e": -0.47}]}, "end_over_the_start_eV": {"r²SCAN": 0.41, "HSE06": 0.48, "DD-PBE0": 0.51, "HISS": 0.69, "HSE06, relaxed": 0.49}, "barrier_eV": {"r²SCAN": 0.91, "HSE06": 0.97, "DD-PBE0": 1.01, "HISS": 1.23, "HSE06, relaxed": 0.97}, "barrier's_range_across_methods": {"eV": 0.31, "percent_of_their_mean": 31}, "zero-point_change_eV": -0.08, "rates": {"100 °C": {"prefactor_THz": 100.0, "log10_of_the_rate_per_second": {"r²SCAN": 1.7, "HSE06": 1.0, "DD-PBE0": 0.4, "HISS": -2.5, "HSE06, relaxed": 0.9}, "range_in_decades": 4.2, "H's_rate_over_D's": 1.2}, "250 °C": {"prefactor_THz": 67.0, "log10_of_the_rate_per_second": {"r²SCAN": 5.0, "HSE06": 4.5, "DD-PBE0": 4.1, "HISS": 2.0, "HSE06, relaxed": 4.5}, "range_in_decades": 3.0, "H's_rate_over_D's": 1.2}, "400 °C": {"prefactor_THz": 55.0, "log10_of_the_rate_per_second": {"r²SCAN": 6.9, "HSE06": 6.5, "DD-PBE0": 6.2, "HISS": 4.6, "HSE06, relaxed": 6.5}, "range_in_decades": 2.3, "H's_rate_over_D's": 1.1}}}, {"hop": "from two H on metals to H₂", "saddles_on_the_way": 2, "H_moves_Å": [1.7, 0.63], "film's_change": {"furthest_move": "Ga by 1.02 Å", "move_over_0.5_Å": "2 Ga and 1 O", "bonds_broken": "1 Ga–O", "bonds_made": "2 Ga–O"}, "saddle": {"its_unstable_mode_moves_most": "H", "hydrogen": [{"nearest_O_Å": 2.87, "its_metals": "Ga at 1.93 Å (3 O)", "other_H_Å": 0.871, "Bader_charge_e": 0.03}, {"nearest_O_Å": 2.467, "its_metals": "Ga at 1.97 Å (3 O)", "other_H_Å": 0.871, "Bader_charge_e": -0.26}], "atoms_within_3.5_Å_of_the_moving_H_xyz": "H 0.00 0.00 0.00; H -0.10 0.04 0.86; Ga -0.29 -1.01 -1.62; Zn 0.82 1.15 -2.17; Ga -1.74 0.35 1.91; O -1.84 -1.89 -1.13; O -1.17 1.64 -2.06; Ga 1.24 1.23 2.46; Ga -2.06 2.20 -0.61; O 1.00 -2.43 -1.60; O -2.82 1.11 0.64; O 2.62 0.09 -1.71; O -0.59 1.36 2.88; O -2.36 -1.38 1.80; O 0.92 -2.90 1.21; Ga 2.02 -1.58 2.05; O 2.80 0.25 1.71; O 1.61 2.62 1.29; O -1.08 3.27 0.51", "imaginary_wavenumber_cm⁻¹": 182}, "end": {"hydrogen_is": "H₂", "hydrogen": [{"nearest_O_Å": 2.747, "other_H_Å": 0.759, "Bader_charge_e": -0.08}, {"nearest_O_Å": 2.437, "other_H_Å": 0.759, "Bader_charge_e": 0.03}], "trapped_electrons": {"of_the_highest_filled_level": "Ga with 2 O has 26% (and gains 0.88 e), Zn with 4 O has 13% (and gains 0.21 e)", "closest_of_those_metals": "Ga–Zn at 2.41 Å, against 3.54 in the perfect film"}}, "end_over_the_start_eV": {"r²SCAN": 0.75, "HSE06": 0.85, "DD-PBE0": 0.93, "HISS": 1.2, "HSE06, relaxed": 0.85}, "barrier_eV": {"r²SCAN": 1.23, "HSE06": 1.36, "DD-PBE0": 1.47, "HISS": 1.71, "HSE06, relaxed": 1.37}, "barrier's_range_across_methods": {"eV": 0.48, "percent_of_their_mean": 33}, "zero-point_change_eV": -0.11, "rates": {"100 °C": {"prefactor_THz": 190.0, "log10_of_the_rate_per_second": {"r²SCAN": -2.4, "HSE06": -4.2, "DD-PBE0": -5.5, "HISS": -8.8, "HSE06, relaxed": -4.2}, "range_in_decades": 6.4, "H's_rate_over_D's": 1.5}, "250 °C": {"prefactor_THz": 110.0, "log10_of_the_rate_per_second": {"r²SCAN": 2.2, "HSE06": 0.9, "DD-PBE0": -0.1, "HISS": -2.4, "HSE06, relaxed": 0.9}, "range_in_decades": 4.6, "H's_rate_over_D's": 1.3}, "400 °C": {"prefactor_THz": 85.0, "log10_of_the_rate_per_second": {"r²SCAN": 4.7, "HSE06": 3.7, "DD-PBE0": 2.9, "HISS": 1.1, "HSE06, relaxed": 3.7}, "range_in_decades": 3.6, "H's_rate_over_D's": 1.2}}}]}], "note_on_the_runs": "A run of rough relaxations has up to four, with the time of all and the steps of the longest.", "run_times": ["rough r²SCAN relaxations of a search, in our DFT code, 8 runs (175 atoms): 481 to 2,531 s each on 4 vCPUs (AMD EPYC, Intel Xeon).", "rough r²SCAN bands, with their saddles and descents, in our DFT code, 20 runs (175 atoms): 300 to 3,878 s each on 8 vCPUs (AMD EPYC, Intel Xeon).", "r²SCAN saddle search and single point, in our DFT code, 4 runs (175 atoms): 217 to 410 s each on 8 vCPUs (AMD EPYC).", "single points in HSE06, DD-PBE0, HISS, with the search for lower states, in our DFT code, 6 runs (175 atoms): 41 to 111 s each on one H100.", "HSE06 saddle search and single point, in our DFT code, 3 runs (175 atoms): 28 to 31 s each on one H100.", "r²SCAN relaxation and single point, in our DFT code, 3 runs (175 atoms): 184 to 201 s each on 8 vCPUs (AMD EPYC).", "HSE06 relaxation and single point, in our DFT code, 3 runs (175 atoms): 23 to 30 s each on one H100.", "the whole cell's rough r²SCAN force constants, by finite differences, in our DFT code, 3 runs (175 atoms): 12,437 to 13,783 s each on 4 vCPUs (AMD EPYC).", "the whole cell's rough r²SCAN force constants, by finite differences, in our DFT code (175 atoms): 220 s on one H100."]}